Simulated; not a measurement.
{"subject": "Segregation of Ru to the Σ5 (210)[001] symmetric tilt boundary of Mo (bcc)", "series": ["Guests at the Σ5 (210)[001] symmetric tilt boundary of Mo (bcc), in which the guest changes", "Ru at the grain boundaries of Mo (bcc), in which the boundary changes", "Ru at the Σ5 (210)[001] symmetric tilt boundary of bcc metals, in which the host changes"], "method": "Plane-wave PAW r²SCAN, at a cutoff of 450 eV, with no spin–orbit coupling, zero-point energy or entropy. The periodic cell has 146 sites and one guest for every 0.89 nm² of the boundary, 7.0 Å from its images. Its size is fixed, and its second boundary, whose atoms are held, is 13.1 Å away. The learned potential PET-MAD proposed forms at the boundary from 38 starts. r²SCAN relaxed 8 of those forms, mostly the likeliest to be lowest. The perfect crystal, in a cell of 128 sites, was searched likewise. The starts had the guest both on sites and in holes, and an atom that it replaces goes to the perfect crystal. A guest beside a vacancy wasn't tried, and a large one may lie lower there. Relaxations ran to 0.015 eV/Å, looser than the program's default, on 4 k-points with a Gaussian smearing of 0.25 eV. Each energy is a single point on 24 k-points, at a smearing of 0.15 eV, with a search for lower electronic states, extrapolated to no smearing. In those the program solves a few k-points and interpolates to the rest, which isn't its default, and the search's trials take a coarser mesh. The other cells' meshes are about as dense. The other methods are such single points on r²SCAN's lowest structures, scaled to their own volume of Mo: PBEsol (360 eV, lengths × 0.9932) and RPBE (360 eV, lengths × 1.008). Neighbours are an element's atoms up to 1.25 times as far as its nearest. A segregation energy is a form's energy less that of the guest's lowest form in the perfect crystal, so a negative one means that the boundary binds it. Whether the guest would dissolve or precipitate isn't tested.", "known_errors": "In our tests on 14 cases in metals, twice the area moved the lowest segregation energy by 0.04 eV on average (6% of the mean size, and at most 0.20 eV), and the change in the work of separation by 0.05 eV on average (5% of the mean size, and at most 0.39 eV). Harder searches on other potentials found a form over 0.05 eV lower, in the bulk or at the boundary, in none of 40 random cases, and on the faces in 1 of 40.", "lab_check": "This sort missed its lab check, of segregation energies in metals. Differences between guests' enthalpies in one metal were off by 0.43 eV, or 139% of their measured size. The median of three of our higher-energy boundaries stood for a polycrystal. Ours is the lowest site's energy at 0 K, while a measurement is made hot, and averages over many sites.", "clean_boundary": {"method": "r²SCAN", "crystal": "bcc", "sigma": 5, "disorientation_deg": 36.87, "energy_J_m2": 2.16, "excess_volume_A": 0.24, "work_of_separation_J_m2": 4.6, "roomiest_hole_radius_A": 2.07, "roomiest_hole_radius_in_the_bulk_A": 1.76, "repeat_in_coincidence_cells": 4, "found_by": "A search of 8,089 trials on interatomic potentials, ranked by the learned PET-MAD, varied the grains' slide, the boundary's number of atoms and its repeat, at the crystal's composition. r²SCAN relaxed the lowest candidates, and this is the lowest of those that ended soundly, or the simplest that ties with it. Another form lies within 3% of its energy."}, "in_the_perfect_crystal": [{"form": "in place of Mo", "r²SCAN": {"site_without_the_guest": {"neighbours": "14 Mo at a mean 2.91 Å", "Voronoi_volume_A3": 15.6}, "guest_to_neighbours_A": {"Mo": [2.74, 2.74, 2.74, 2.74, 2.74, 2.74, 2.74, 2.74, 3.12, 3.12, 3.12, 3.12, 3.12, 3.12]}, "guest_Voronoi_volume_A3": 15.7, "largest_move_of_the_host_A": 0.03, "guest_Bader_charge_e": -0.86}}], "at_the_boundary": [{"form": "in place of Mo, 0.3 Å from the plane", "such_places_per_nm2": 2.25, "r²SCAN": {"site_without_the_guest": {"neighbours": "9 Mo at a mean 2.73 Å", "Voronoi_volume_A3": 15.8}, "guest_to_neighbours_A": {"Mo": [2.51, 2.53, 2.59, 2.65, 2.66, 2.7, 2.79, 2.83, 2.85, 3.12]}, "guest_Voronoi_volume_A3": 15.2, "largest_move_of_the_host_A": 0.15, "guest_Bader_charge_e": -0.88, "segregation_energy_eV": -0.97}}, {"form": "in place of Mo, on the plane", "such_places_per_nm2": 2.25, "r²SCAN": {"site_without_the_guest": {"neighbours": "9 Mo at a mean 2.75 Å", "Voronoi_volume_A3": 16.4}, "guest_off_that_site_A": 0.53, "guest_to_neighbours_A": {"Mo": [2.51, 2.53, 2.61, 2.64, 2.66, 2.7, 2.79, 2.84, 2.85, 3.12]}, "guest_Voronoi_volume_A3": 15.3, "largest_move_of_the_host_A": 0.53, "guest_Bader_charge_e": -0.88, "segregation_energy_eV": -0.95}}, {"form": "in place of Mo, 1.0 Å from the plane", "such_places_per_nm2": 2.25, "r²SCAN": {"site_without_the_guest": {"neighbours": "11 Mo at a mean 2.83 Å", "Voronoi_volume_A3": 16.0}, "guest_to_neighbours_A": {"Mo": [2.6, 2.61, 2.61, 2.62, 2.69, 2.71, 2.76, 2.93, 3.02, 3.17, 3.17]}, "guest_Voronoi_volume_A3": 15.7, "largest_move_of_the_host_A": 0.13, "guest_Bader_charge_e": -0.88, "segregation_energy_eV": -0.89}}, {"form": "in place of Mo, 1.0 Å from the plane", "such_places_per_nm2": 2.25, "r²SCAN": {"site_without_the_guest": {"neighbours": "10 Mo at a mean 2.80 Å", "Voronoi_volume_A3": 15.8}, "guest_to_neighbours_A": {"Mo": [2.6, 2.61, 2.62, 2.62, 2.68, 2.72, 2.76, 2.94, 3.02, 3.16, 3.18]}, "guest_Voronoi_volume_A3": 15.7, "largest_move_of_the_host_A": 0.41, "guest_Bader_charge_e": -0.88, "segregation_energy_eV": -0.87}}, {"form": "in place of Mo, on the plane", "such_places_per_nm2": 1.13, "r²SCAN": {"site_without_the_guest": {"neighbours": "8 Mo at a mean 2.70 Å", "Voronoi_volume_A3": 16.4}, "guest_to_neighbours_A": {"Mo": [2.48, 2.48, 2.57, 2.57, 2.75, 2.76, 2.87, 2.87]}, "guest_Voronoi_volume_A3": 16.0, "largest_move_of_the_host_A": 0.05, "guest_Bader_charge_e": -0.79, "segregation_energy_eV": -0.83}}, {"form": "in place of Mo, 1.0 Å from the plane", "such_places_per_nm2": 2.25, "r²SCAN": {"site_without_the_guest": {"neighbours": "12 Mo at a mean 2.86 Å", "Voronoi_volume_A3": 15.8}, "guest_to_neighbours_A": {"Mo": [2.59, 2.63, 2.63, 2.64, 2.69, 2.76, 2.88, 2.99, 3.04, 3.09, 3.11, 3.15]}, "guest_Voronoi_volume_A3": 15.7, "largest_move_of_the_host_A": 0.08, "guest_Bader_charge_e": -0.91, "segregation_energy_eV": -0.8}}, {"form": "in place of Mo, 2.5 Å from the plane (the tightest site)", "such_places_per_nm2": 2.25, "r²SCAN": {"site_without_the_guest": {"neighbours": "13 Mo at a mean 2.85 Å", "Voronoi_volume_A3": 15.2}, "guest_to_neighbours_A": {"Mo": [2.59, 2.6, 2.67, 2.68, 2.69, 2.69, 2.9, 2.9, 2.98, 3.01, 3.08, 3.08, 3.12]}, "guest_Voronoi_volume_A3": 15.2, "largest_move_of_the_host_A": 0.18, "guest_Bader_charge_e": -0.88, "segregation_energy_eV": -0.74}}, {"form": "in place of Mo, 1.4 Å from the plane (the roomiest site)", "such_places_per_nm2": 2.25, "r²SCAN": {"site_without_the_guest": {"neighbours": "15 Mo at a mean 3.06 Å", "Voronoi_volume_A3": 18.1}, "guest_off_that_site_A": 0.31, "guest_to_neighbours_A": {"Mo": [2.76, 2.8, 2.85, 2.87, 2.87, 3.02, 3.03, 3.03, 3.04, 3.08, 3.1, 3.13, 3.15]}, "guest_Voronoi_volume_A3": 17.9, "largest_move_of_the_host_A": 0.07, "guest_Bader_charge_e": -0.7, "segregation_energy_eV": -0.44}}], "lowest_form": {"segregation_energy_eV": {"r²SCAN": -0.97, "PBEsol": -0.92, "RPBE": -0.9}, "agreement": "The methods agree on the sign. In r²SCAN, PBEsol and RPBE the boundary binds the guest. They span 0.07 eV, or 7% of the largest."}, "cohesion": {"method": "The cell is parted at the weakest cut that was found for the clean boundary (others may be as weak) by 13 Å of vacuum, with a dipole correction, and relaxed. The change in the work of separation is the guest's energy on the faces less that in its lowest form at the boundary (Rice and Wang's measure), so a positive one strengthens it and a negative one embrittles it. This is ideal brittle parting, with no plasticity, and it matters only as far as the guest gathers there. r²SCAN relaxed 7 of the potential's forms on the faces. Some places that would also draw an added Mo atom out of the perfect crystal aren't counted for an added guest.", "lab_check": "This sort passed its lab check, of the sign of a guest's effect on cohesion in metals. Most of those measurements are loose, and the size of the change is unchecked.", "doubts": ["Some of these results are doubtful; see the notes after them."], "with_the_guest_in_its_lowest_form_on_or_just_under_either_face": {"form": "in place of Mo, in the outermost plane of a face", "r²SCAN": {"site_without_the_guest": {"neighbours": "7 Mo at a mean 2.79 Å"}, "guest_to_neighbours_A": {"Mo": [2.56, 2.56, 2.58, 2.58, 2.84, 3.11, 3.11, 3.17]}, "largest_move_of_the_host_A": 0.06, "guest_Bader_charge_e": -0.76, "change_in_work_function_eV": 0.03, "segregation_energy_eV": -1.02}, "change_in_work_of_separation_eV_per_guest": {"r²SCAN": -0.06, "PBEsol": -0.02, "RPBE": -0.09}, "at_this_coverage": {"r²SCAN": {"J_m2": -0.01, "percent_of_the_clean_work": -0.2}}, "agreement": "In r²SCAN and RPBE it lowers the work of separation of the boundary. In PBEsol the value is within 0.05 eV of zero. They span 0.07 eV, or 78% of the largest."}, "with_the_guest_left_where_that_cut_finds_it": "the same form", "notes_on_the_results": {"doubts": ["Relaxed again without the guest, the host of the lowest form on the faces ends in another form, 0.25 eV below the clean parted cell in r²SCAN. The guest's energies there count from that host. If it takes that form only once the guest has gone, they're too high by as much."]}}, "structure": {"about": "The lowest form at the boundary, relaxed in r²SCAN, in Å, from the guest outwards. The boundary is normal to z.", "cell": [[12.603, 0.0, 0.0], [0.0, 7.045, 0.0], [0.0, 0.0, 26.192]], "atoms": "Ru 0.00 0.00 0.00; Mo 2.46 0.26 0.41; Mo -2.50 0.20 0.35; Mo -1.50 0.55 -2.04; Mo 1.62 0.54 -2.03; Mo 0.03 0.51 2.61; Mo 0.04 -2.27 1.47; Mo -1.49 -2.29 -0.62; Mo 1.59 -2.26 -0.61; Mo 0.07 2.63 -1.08; Mo 0.06 -1.60 -2.68; Mo -1.51 2.57 1.83; Mo 1.59 2.59 1.86; Mo -1.55 -1.58 3.45; Mo -3.15 -2.23 1.45; Mo 1.62 -1.58 3.45; Mo 3.23 -2.22 1.45; Mo -3.13 2.60 -1.03; Mo 0.06 1.24 -4.04; Mo -3.17 0.53 2.80; Mo 3.25 2.58 -0.99; Mo 3.22 0.55 2.85; Mo -3.06 -1.60 -2.64; Mo 3.19 -1.59 -2.62; Mo -1.51 3.32 -3.31; Mo 1.64 3.32 -3.29; Mo -4.60 0.53 -1.93; Mo 4.97 0.19 0.68; Mo -1.51 -0.90 -4.76; Mo -5.04 0.19 0.58; Mo 1.64 -0.90 -4.75; Mo 4.76 0.52 -1.87; Mo -4.64 -2.22 -0.61; Mo -1.53 1.24 4.80; Mo 1.60 1.25 4.82; Mo -3.10 1.25 -4.03; Mo 0.03 3.30 4.08; Mo 4.77 -2.21 -0.60; Mo 3.23 1.25 -4.01; Mo 0.04 -0.88 5.51; Mo -4.67 2.62 1.89; Mo 4.75 2.64 1.91; Mo -4.71 -1.59 3.49; Mo 4.78 -1.58 3.51; Mo -3.12 3.32 4.11; Mo 3.18 3.33 4.13; Mo 0.07 -3.01 -5.44; Mo -3.12 -0.89 5.56; Mo 3.18 -0.89 5.58; Mo -4.66 3.32 -3.27; Mo -1.51 1.94 -6.16; Mo 1.64 1.94 -6.14; Mo 4.80 3.32 -3.24; Mo -4.66 -0.89 -4.71; Mo 4.80 -0.89 -4.69; Mo -6.26 -2.27 1.46; Mo -6.26 2.55 -0.98; Mo 0.07 -0.17 -6.86; Mo -4.69 1.25 4.87; Mo -3.08 -3.00 -5.42; Mo -6.26 0.56 2.90; Mo 4.76 1.25 4.88; Mo -6.23 -1.58 -2.61; Mo 3.22 -3.00 -5.41; Mo -1.54 -3.00 6.23; Mo 1.61 -3.00 6.24; Mo 0.03 1.94 6.92; Mo -6.23 1.25 -3.98; Mo -3.08 -0.17 -6.85; Mo 3.22 -0.16 -6.83; Mo -1.54 -0.16 7.64; Mo 1.61 -0.16 7.66; Mo -3.12 1.94 6.95; Mo 3.18 1.94 6.97; Mo -4.65 1.94 -6.10; Mo 4.79 1.94 -6.09; Mo -1.51 -2.28 -7.56; Mo 1.64 -2.28 -7.54; Mo -6.27 3.33 4.16; Mo -4.69 -3.00 6.27; Mo 4.76 -3.00 6.28; Mo -6.27 -0.90 5.62; Mo 0.03 -2.27 8.31; Mo 0.07 2.63 -8.27; Mo -6.24 -3.00 -5.39; Mo -4.69 -0.17 7.69; Mo 4.76 -0.17 7.70; Mo -4.66 -2.28 -7.50; Mo 1.64 0.56 -8.98; Mo -1.50 0.56 -9.01; Mo 4.79 -2.27 -7.48; Mo -3.07 2.63 -8.25; Mo -3.12 -2.27 8.34; Mo 3.21 2.63 -8.23; Mo -6.23 -0.17 -6.81; Mo 3.18 -2.27 8.37; Mo -1.54 2.63 9.04; Mo 1.61 2.64 9.06; Mo -6.27 1.94 7.00; Mo 0.08 -1.58 -9.65; Mo 0.03 0.55 9.77; Mo -4.65 0.55 -8.95; Mo 4.80 0.55 -8.93; Mo -3.10 -1.58 -9.63; Mo 3.24 -1.57 -9.61; Mo -3.12 0.55 9.79; Mo 3.18 0.56 9.81; Mo -4.70 2.63 9.09; Mo 4.76 2.63 9.11; Mo -6.23 2.63 -8.21; Mo -1.53 -1.58 10.42; Mo 1.59 -1.57 10.44; Mo -6.27 -2.28 8.40; Mo 1.69 3.35 -10.31; Mo -1.52 3.36 -10.40; Mo 0.04 1.33 -11.27; Mo 0.03 3.33 11.03; Mo -6.24 -1.58 -9.59; Mo -4.68 -1.58 10.47; Mo 4.75 -1.58 10.49; Mo -6.27 0.56 9.85; Mo 3.19 1.27 -11.20; Mo -3.05 1.29 -11.24; Mo -4.68 3.33 -10.22; Mo 4.80 3.33 -10.19; Mo 1.67 -0.92 -11.64; Mo -1.53 -0.96 -11.67; Mo -3.10 3.33 11.06; Mo 3.13 3.35 11.14; Mo -1.56 1.24 12.01; Mo 1.64 1.27 12.04; Mo 0.03 -0.88 12.47; Mo -4.69 -0.93 -11.64; Mo 4.80 -0.88 -11.63; Mo -6.21 1.24 -11.17; Mo -3.08 -0.93 12.47; Mo 3.16 -0.92 12.48; Mo -4.73 1.29 12.08; Mo 4.78 1.33 12.11; Mo 1.16 -3.34 -12.81; Mo -6.26 3.36 11.24; Mo -1.40 -3.34 -12.97; Mo 3.66 -3.34 -12.55; Mo -3.89 -3.43 -12.68; Mo -6.25 -0.96 12.50; Mo 6.23 -3.34 -12.39"}, "run_times": ["relaxations with the learned potential PET-MAD, which propose the guest's sites, 3 runs (128 to 146 atoms): 112 to 163 s each on 16 vCPUs (AMD EPYC, Intel Xeon).", "r²SCAN relaxation, 15 runs (128 to 146 atoms): 177 to 1,466 s each on 8 vCPUs (AMD EPYC, AMD EPYC 9755, Intel Xeon).", "r²SCAN single point, with a search for lower electronic states, in the DFT code, 9 runs (128 to 146 atoms): 340 to 2,896 s each on 16 vCPUs (AMD EPYC, Intel Xeon).", "r²SCAN single point, with a search for lower electronic states, in the DFT code, 2 runs (128 to 146 atoms): 43 to 47 s each on one H200.", "PBEsol stresses of the perfect crystal, for its lattice, in the DFT code (1 atoms): 5 s on 16 vCPUs (AMD EPYC).", "PBEsol single point, with a search for lower electronic states, in the DFT code, 2 runs (128 atoms): 25 to 27 s each on one H200.", "RPBE stresses of the perfect crystal, for its lattice, in the DFT code (1 atoms): 4 s on 16 vCPUs (AMD EPYC).", "RPBE single point, with a search for lower electronic states, in the DFT code, 2 runs (128 atoms): 15 to 18 s each on one H200.", "PBEsol single point, with a search for lower electronic states, in the DFT code, 2 runs (146 atoms): 590 to 781 s each on 16 vCPUs (Intel Xeon).", "RPBE single point, with a search for lower electronic states, in the DFT code, 2 runs (146 atoms): 392 to 1,262 s each on 16 vCPUs (AMD EPYC, Intel Xeon).", "r²SCAN relaxation (146 atoms): 13 s on one H200.", "r²SCAN relaxation, 8 runs (146 to 147 atoms): 246 to 1,358 s each on 16 vCPUs (AMD EPYC, Intel Xeon).", "r²SCAN single point, with a search for lower electronic states, in the DFT code, 2 runs (146 atoms): 78 to 79 s each on one H100.", "r²SCAN single point, with a search for lower electronic states, in the DFT code, in which at least one calculation stopped for want of memory, 2 runs: 127 to 157 s each on 16 vCPUs (AMD EPYC, Intel Xeon).", "r²SCAN single point, with a search for lower electronic states, in the DFT code, 2 runs (146 to 147 atoms): 637 to 1,086 s each on 32 vCPUs (AMD EPYC).", "PBEsol single point, with a search for lower electronic states, in the DFT code, 3 runs (146 atoms): 34 to 44 s each on one H100.", "RPBE single point, with a search for lower electronic states, in the DFT code, 3 runs (146 atoms): 33 to 43 s each on one H100."]}